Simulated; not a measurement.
{"subject": "a clean grain boundary", "material": "IrAl (CsCl type)", "boundary": "Σ27 (115)[1-10] symmetric tilt boundary", "method": "Plane-wave PAW DFT in our DFT code, at 0 K, without vibrations or spin–orbit coupling. The cell is a periodic bicrystal of 84 atoms, with two equivalent boundaries about 13 Å apart. r²SCAN relaxed its atoms (to 0.01 eV/Å, from a shaken start in place of the program's test for saddles) and its third vector, with the other two held at r²SCAN's bulk lattice. The boundary's energy is the bicrystal's excess over the perfect crystal, on the same k-points in the plane. The work of separation is the energy to part one boundary into two faces in the same repeat, so it has no plastic work and no larger reconstruction. The faces are as the cut leaves them, and may keep part of the boundary. r²SCAN relaxed the faces on a coarser mesh, and their energy is on the bicrystal's. The values in PBEsol and RPBE are single points on r²SCAN's structures, scaled evenly to each method's own bulk volume. The bicrystal's mesh has 72 k-points, a Gaussian smearing of 0.15 eV is extrapolated to none, and the smooth cutoff's middle is 570 eV in r²SCAN, 450 eV in PBEsol and 450 eV in RPBE. The search for lower electronic states was on for these energies.", "search": "Potentials only proposed the structures. 933 trials, many with annealing, varied the grains' slide and the boundary's number of atoms, in repeats of up to 2 coincidence cells, at the crystal's own composition. Most ran on the learned potential NEP89, and the learned potential PET-MAD ranked the best. The first two searches, which were independent, ended on the same energy. r²SCAN relaxed 6 candidates, and this is the lowest that ended soundly, or the simplest within 0.003 J/m² plus 0.7% of it. The cut is the weakest that the potential found among 74 flat and wavy ones, with the two weakest compared in r²SCAN.", "lab_check": "Our energies of conducting compounds' boundaries have no lab check, as we found no usable measurement.", "our_tests": "These are of samples from all our crystals. Of 62 boundaries searched again, about three times as long and from other seeds, 4 fell by 3 to 5% in energy and no other by over 1%. In 30, grains 1.7 times as thick changed the energy by 1.3% on average (at most 6.5%), and the excess volume by 0.03 Å (10% of its mean). Relaxing 13 again, with no symmetry and the program's own tolerances and test for saddles, left 12 within 0.5%, while one grain of the other transformed. On six, VASP's r²SCAN was within 3% of our DFT code's in the work of separation, and in the energy within 4%, or 0.003 J/m² for a twin of 0.02.", "doubts": ["Its work of separation is an upper bound, as a larger repeat or a further search may find a weaker cut."], "geometry": {"relation": "The upper grain is the lower one turned by 180° about the boundary's normal.", "disorientation_deg": 31.6, "lower_grain's_directions": {"x": "[1-10]", "y": "[55-2]"}, "r²SCAN_lattice_constants_A": [2.994, 2.994, 2.994], "in_series": ["symmetric tilt about [1-10], at 31.6° (the tilt angle, which is 0° on (001))"]}, "boundary_energy_J_m2": {"r²SCAN": 1.451, "PBEsol": 1.407, "RPBE": 1.212}, "work_of_separation_J_m2": {"r²SCAN": 3.79, "PBEsol": 4.01, "RPBE": 3.19}, "agreement": "The methods agree on the sign of the boundary's energy, and span 16% of r²SCAN's value. The methods agree on the sign of the work of separation, and span 22% of r²SCAN's value.", "r²SCAN_form": {"about": "A bond joins unlike atoms within 3.24 Å, so any between like atoms go uncounted. An atom is disturbed if its nearest shells, of twelve or more atoms, lie, as a root mean square, over a tenth of the shortest bond from their places in either grain. A hole's radius is the distance from its middle to the nearest nucleus. Counts are for one boundary.", "excess_volume_A3_per_A2": 0.46, "repeat_in_coincidence_cells": 1, "repeat's_area_A2": 46.6, "the_boundary's_plane_is": "no mirror or glide plane", "disturbed_atoms_per_nm2": 36.5, "net_bonds_missing_per_nm2": 12.9, "bonds_cut_in_separation_per_nm2": 30.1, "shortest_distances_A": {"bicrystal": {"Al–Al": 2.58, "Al–Ir": 2.41, "Ir–Ir": 2.71}, "bulk": {"Al–Al": 2.99, "Al–Ir": 2.59, "Ir–Ir": 2.99}}, "roomiest_hole's_radius_A": {"bicrystal": 2.13, "bulk": 1.67}}, "r²SCAN_sites": {"about": "The 12 most disturbed of the boundary's unlike sites, and then the bulk's.", "columns": ["element", "height_over_the_boundary_A", "in_each_repeat", "bonds", "shortest_bond_A", "mean_bond_A", "voronoi_volume_A3", "bader_charge_e"], "rows": [["Ir", -0.51, 1, 7, 2.41, 2.5, 12.9, -3.06], ["Ir", 0.88, 1, 7, 2.5, 2.54, 13.8, -3.03], ["Al", -0.5, 1, 7, 2.53, 2.59, 14.3, 2.2], ["Al", 0.8, 1, 7, 2.48, 2.52, 13.2, 2.25], ["Al", 1.27, 1, 6, 2.52, 2.72, 17.2, 2.09], ["Al", 0.92, 1, 8, 2.57, 2.69, 14.8, 2.21], ["Ir", -1.27, 1, 6, 2.54, 2.62, 16.2, -1.83], ["Al", -0.83, 1, 8, 2.5, 2.79, 16.4, 2.13], ["Ir", -0.56, 1, 8, 2.58, 2.66, 14.5, -2.27], ["Ir", 1.45, 1, 8, 2.49, 2.72, 15.3, -1.84], ["Al", 2.18, 1, 7, 2.51, 2.59, 14.4, 2.25], ["Al", -1.76, 1, 7, 2.5, 2.58, 13.9, 2.27], ["Ir", "bulk", null, 8, 2.59, 2.59, 13.4, -2.33], ["Al", "bulk", null, 8, 2.59, 2.59, 13.4, 2.33]]}, "r²SCAN_other_forms": [{"repeat_in_coincidence_cells": 2, "boundary_energy_J_m2": 1.608, "excess_volume_A3_per_A2": 0.47}, {"repeat_in_coincidence_cells": 2, "boundary_energy_J_m2": 1.679, "excess_volume_A3_per_A2": 0.54}], "r²SCAN_structure": {"about": "The relaxed bicrystal, in Cartesian Å. One boundary lies at z = 12.56, and the other at about 0.", "cell": [[4.234, 0.0, 0.0], [-2.117, 10.999, 0.0], [0.0, 0.0, 25.114]], "atoms": ["Al 2.12 3.83 0.80", "Ir 2.12 10.46 0.88", "Al 0.00 6.09 0.92", "Al 2.12 7.98 1.27", "Ir 2.12 1.43 1.45", "Ir 0.00 3.49 2.16", "Al 0.00 9.90 2.18", "Ir 2.12 5.60 2.53", "Al 0.00 1.05 2.81", "Ir 0.00 7.54 3.04", "Al 2.12 3.06 3.47", "Ir 2.12 9.57 3.67", "Al 0.00 5.13 3.99", "Ir 2.12 0.59 4.29", "Al 2.12 7.15 4.52", "Ir 0.00 2.63 4.92", "Al 0.00 9.14 5.09", "Ir 2.12 4.69 5.44", "Al 0.00 0.18 5.70", "Ir 0.00 6.70 6.02", "Al 2.12 2.21 6.32", "Ir 2.12 8.74 6.55", "Al 0.00 4.24 6.90", "Ir 0.00 10.77 7.14", "Al 2.12 6.28 7.46", "Ir 0.00 1.80 7.77", "Al 0.00 8.32 8.00", "Ir 2.12 3.82 8.32", "Al 2.12 10.36 8.63", "Ir 0.00 5.82 8.91", "Al 2.12 1.40 9.24", "Ir 2.12 7.91 9.38", "Al 0.00 3.38 9.94", "Ir 0.00 9.93 10.03", "Al 2.12 5.32 10.36", "Ir 0.00 0.93 10.61", "Al 0.00 7.54 10.80", "Ir 2.12 2.96 11.29", "Al 2.12 9.54 11.73", "Ir 0.00 4.94 12.00", "Ir 2.12 7.06 12.04", "Al 2.12 0.49 12.06", "Al 0.00 7.17 13.35", "Ir 0.00 0.54 13.44", "Al 2.12 4.91 13.48", "Al 0.00 3.02 13.82", "Ir 0.00 9.56 14.01", "Ir 2.12 7.51 14.71", "Al 2.12 1.10 14.73", "Ir 0.00 5.40 15.09", "Al 2.12 9.95 15.37", "Ir 2.12 3.46 15.60", "Al 0.00 7.94 16.02", "Ir 0.00 1.43 16.22", "Al 2.12 5.87 16.54", "Ir 0.00 10.40 16.84", "Al 0.00 3.84 17.08", "Ir 2.12 8.37 17.48", "Al 2.12 1.86 17.65", "Ir 0.00 6.31 18.00", "Al 2.12 10.82 18.26", "Ir 2.12 4.30 18.57", "Al 0.00 8.79 18.88", "Ir 0.00 2.26 19.10", "Al 2.12 6.76 19.46", "Ir 2.12 0.23 19.69", "Al 0.00 4.72 20.02", "Ir 2.12 9.20 20.32", "Al 2.12 2.68 20.56", "Ir 0.00 7.18 20.88", "Al 0.00 0.64 21.18", "Ir 2.12 5.18 21.47", "Al 0.00 9.60 21.80", "Ir 0.00 3.09 21.94", "Al 2.12 7.62 22.50", "Ir 2.12 1.07 22.58", "Al 0.00 5.67 22.92", "Ir 2.12 10.07 23.17", "Al 2.12 3.45 23.35", "Ir 0.00 8.04 23.84", "Al 0.00 1.46 24.29", "Ir 2.12 6.06 24.56", "Ir 0.00 3.94 24.60", "Al 0.00 10.51 24.62"]}, "run_times": ["search for the boundary's low forms, on the learned potential NEP89 (in LAMMPS) and the learned potential PET-MAD, 2 runs: 350 to 912 s each on 16 vCPUs (AMD EPYC, Intel Xeon).", "r²SCAN relaxation of the bulk, in our DFT code (2 atoms): 16 s on 16 vCPUs (AMD EPYC).", "r²SCAN relaxation of one form of the boundary, with single points of it and of the perfect crystal, in our DFT code, 3 runs (84 atoms): 358 to 408 s each on 16 vCPUs (AMD EPYC).", "r²SCAN relaxation of one form of the boundary, with single points of it and of the perfect crystal, in our DFT code, 3 runs (160 to 172 atoms): 595 to 967 s each on 32 vCPUs (AMD EPYC, Intel Xeon).", "r²SCAN single points of the bicrystal and the perfect crystal, in our DFT code (84 atoms): 1,005 s on 16 vCPUs (AMD EPYC).", "search for the weakest cut, on the learned potential PET-MAD (84 atoms): 59 s on 16 vCPUs (Intel Xeon).", "r²SCAN relaxation and single point of the cleaved cell, in our DFT code, 2 runs (84 atoms): 1,232 to 1,466 s each on 16 vCPUs (AMD EPYC).", "PBEsol relaxation of the bulk, in our DFT code (2 atoms): 14 s on 16 vCPUs (AMD EPYC).", "PBEsol single points of the bicrystal and the perfect crystal, in our DFT code (84 atoms): 508 s on 16 vCPUs (Intel Xeon).", "PBEsol single point of the cleaved cell, in our DFT code (84 atoms): 483 s on 16 vCPUs (AMD EPYC).", "RPBE relaxation of the bulk, in our DFT code (2 atoms): 12 s on 16 vCPUs (AMD EPYC).", "RPBE single points of the bicrystal and the perfect crystal, in our DFT code (84 atoms): 206 s on 16 vCPUs (AMD EPYC).", "RPBE single point of the cleaved cell, in our DFT code (84 atoms): 445 s on 16 vCPUs (Intel Xeon).", "r²SCAN single points of the bicrystal and the perfect crystal, in our DFT code, 2 runs (160 to 172 atoms): 2,206 to 3,149 s each on 32 vCPUs (AMD EPYC, Intel Xeon)."]}